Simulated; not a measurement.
{"material": "I4/mmm NbGa₃(001) on Imma Zn₂SnO₄(001) [spinel (100)]", "family": "metals on semiconductors and insulators", "design": {"substrate": "Zn2SnO4", "film": "NbGa3", "fit": 1}, "method": "One abrupt interface between two stoichiometric slabs in vacuum, at 0 K, with the film strained to the substrate. Indices are on the axes of each space group's standard setting. Each crystal was relaxed beforehand in r²SCAN+rVV10 in VASP. The learned potential PET-MAD ranked its faces and endings, and with D3 chose the arrangement, and but for magnetic metals and some other magnets set the film's thinning and inner displacements and each slab's far face, which DFT holds as they are. r²SCAN+rVV10 in our DFT code (PAW, 480 eV, dipole correction) relaxed up to 6 Å on each side of the interface, and the same atoms of each slab alone, for up to three pairs of endings. The values are those of the pair with the highest work of separation less the cost of its two cuts, which is the potential's less what the bare slabs gain in DFT. Band edges are those of the unstrained bulk crystals in HSE06, plus any spin–orbit shift from r²SCAN in VASP, lined up by the atoms' potentials in each slab's middle, and followed to the interface along any field there.", "check_against_measurements": {"summary": "The barriers were compared with published measurements on 249 pairs, whatever face was measured and with a pair's two barriers related by its measured gap, and were 0.45 eV off for electrons and 0.53 for holes (root mean square), with the largest misses on wide gaps. Their differences between two substrates under one metal beat predicting none, though for electrons only narrowly without the gaps of over 5 eV, but those between two metals on one substrate didn't: they were 0.44 eV off against 0.38, though 70% of those measured at 0.2 eV or more had the right sign. The works were compared with those of 62 pairs, mostly from liquid drops on ceramics or glass and then raised by 28% (the median by which the solid metals' calculated surface energies exceed their liquids' measured surface tensions), and were 0.76 J/m² too high on average, most of all on nitrides, SiC and diamond, and their differences were worse than predicting none (1.04 against 0.54 J/m²). The dipole is unchecked. Where two metals' barriers were calculated to differ by 0.65 eV or more, the measured difference was typically a third of that, so a ranking of metals is the calculation's, and may not hold in real contacts. The 25 electron barriers that were calculated at 0.6 eV or less, with 1.5 eV or more for holes, were 0.5 eV too low on average. About a fifth of the library was added after this comparison: most of its magnets, ordered alloys and semimetals, every crystal of over 24 atoms, and those with Pr, Nd or a noble gas. Eleven electron barriers with those metals, seven of them Cr's, were then 0.77 eV off, or 0.43 without Cr on BN, which was 2.2 eV too low. Three more were stopped unfinished.", "properties": {"electron barrier": {"bar": "missed, with an error in a change of substrate of 0.63 eV, against a bar of 0.40 and 1.31 for predicting no change", "least_change_taken_as_resolved": "0.65 eV"}, "hole barrier": {"bar": "missed, with an error in a change of substrate of 0.80 eV, against a bar of 0.40 and 1.71 for predicting no change", "least_change_taken_as_resolved": "0.8 eV"}}, "failed": {"a barrier's change between two metals on one substrate": "an error of 0.44 eV, against a bar of 0.40 and 0.38 for predicting no change", "work of separation": "an error in a change of 1.04 J/m², against a bar of 0.45 and 0.54 for predicting no change"}}, "known_limit": "Against measurements of liquid metals on crystals with a gap, this method's works of separation did worse than predicting no change. They are those of ideal, clean faces, and can be many times the measured ones, above all on diamond, SiC and nitrides. Our DFT code often warns that a k-mesh, which is shifted off Γ, lacks the crystal's symmetry. For 107 bulk crystals with that warning, the HSE06 gaps were within 0.1 eV of VASP's. Its effect on the slabs is untested.", "warnings": ["Zn₂SnO₄ is a small ordered cell, which stands for a crystal whose mixed atoms are usually disordered. Its gap and band edges may differ from a random one's by a few tenths of an eV.", "Nothing tests how far the two crystals would react in time, or whether this interface could be grown. Other faces, endings or oxygen contents can give very different values."], "caution": "Some of these results are doubtful; see the notes after them.", "substrate": {"formula": "Zn2SnO4", "space_group": "Imma", "lattice_lengths_A": [5.984, 6.236, 8.66], "face": "(001)", "cells_in_the_ending": 1, "outer_planes_before_relaxing": "Zn, Zn₂O₄ at 0.9 Å, Zn at 1.9 Å", "on_the_relaxed_bare_face": "each element's outermost atom lies at a depth of 0.0 Å for Zn, 0.0 Å for O and 2.5 Å for Sn", "hse06_gap_eV": 2.82, "r2scan_rvv10_gap_without_spin_orbit_coupling_eV": 1.53, "spin_orbit_coupling_included": true, "bare_ionisation_energy_eV": 6.92, "bare_electron_affinity_eV": 4.1}, "film": {"formula": "NbGa3", "space_group": "I4/mmm", "lattice_lengths_A": [3.779, 3.779, 8.69], "face": "(001)", "cells_in_the_ending": 1, "outer_planes_before_relaxing": "NbGa, Ga₂ at 2.2 Å", "on_the_relaxed_bare_face": "each element's outermost atom lies at a depth of 0.0 Å for Ga and 0.4 Å for Nb", "note": "The lattice lengths are the unstrained crystal's, and the bare levels the strained film's.", "bare_work_function_eV": 4.4}, "fit": "5 cells of NbGa₃(001) on 2 of Zn₂SnO₄(001), with [2-10] along [110], in 74.6 Å² and 228 atoms; the film is strained by +4.4% and +0.2% in the plane and −1.0% along its normal", "values": {"electron_barrier_eV": 0.29, "hole_barrier_eV": 2.52, "work_of_separation_J_per_m2": 1.54, "shortest_distance_across_A": 1.92, "interface_dipole_eV": -0.0}, "standard_errors": {"electron_barrier_eV": 0.2, "hole_barrier_eV": 0.2, "interface_dipole_eV": 0.2}, "definitions": {"electron_barrier_eV": "The substrate's conduction edge less the Fermi level.", "hole_barrier_eV": "The Fermi level less the substrate's valence edge.", "work_of_separation_J_per_m2": "The energy to part the interface into two relaxed slabs, with the film still strained.", "shortest_distance_across_A": "The shortest distance between an atom of the substrate and one of the film.", "interface_dipole_eV": "How far joining raises the film's levels against the substrate's, from where a common vacuum level puts them.", "standard_errors": "Rough allowances for tied endings, a field in a slab, charge in r²SCAN's bands or a semimetal's gap on the k-mesh. They aren't statistical, and leave out the method's own error."}, "search": ["the learned potential PET-MAD, with D3's dispersion, relaxed 32 placings of 4 pairs of endings, and has a work of separation of 1.79 J/m² for this one", "Zn₂SnO₄ ends, before relaxing and in one cell of its face, in Zn, Zn₂O₄ at 0.9 Å, Zn at 1.9 Å", "NbGa₃ ends, before relaxing and in one cell of its face, in NbGa, Ga₂ at 2.2 Å", "Zn₂SnO₄'s indices are on its ordered cell's axes, and its (001) is the (100) face of its parent spinel"], "other_endings": ["in the same DFT with Zn₂SnO₄ ending in Sn₂O₄, Zn at 1.2 Å, Zn₂O₄ at 2.2 Å, which ranks 0.23 J/m² behind: electron barrier 0.27 eV, hole barrier 2.55 eV, dipole +0.18 eV and work of separation 1.31 J/m², with a bare ionisation energy of 6.77 eV for Zn₂SnO₄ and Nb–O nearest across (its joined cell's furthest atom, of Ga, moved 1.32 Å; less sure, for charge in r²SCAN's own bands, states deep in a bare slab's gap, a rearranged joined cell and the start of a reaction or of mixing)", "in the same DFT with NbGa₃ ending in Ga₂, NbGa at 2.2 Å, which ranks 0.34 J/m² behind: electron barrier 0.02 eV, hole barrier 2.79 eV, dipole +0.59 eV and work of separation 1.38 J/m², with a bare work function of 4.72 eV for NbGa₃ and Ga–O nearest across (its joined cell's furthest atom, of Ga, moved 0.34 Å; less sure, for charge in r²SCAN's own bands)"], "bonding": "shortest distance across 1.92 Å (Nb–O, the film's atom first); contacts within 1.17 times their covalent radii and 0.7 Å of both atoms' shortest: Nb–O 2.7 per nm² at 1.92–2.28 Å, Ga–O 1.3 per nm² at 2.02 Å, Ga–Zn 8.0 per nm² at 2.56–2.85 Å, Nb–Zn 8.0 per nm² at 2.74–3.22 Å", "structure": {"cell_A": [[5.984, 6.236, 0.0], [-5.984, 6.236, 0.0], [0.0, 0.0, 51.2]], "symbols": "O O Sn Sn O O Zn O O Zn Zn O O Zn O O Sn Sn O O Zn O O Zn Zn O O Zn O O Sn Sn O O Zn O O Zn Zn O O Zn O O Sn Sn O O Zn O O Zn Zn O O Zn O O Sn Sn O O Zn O O Zn Zn O O Zn O O Sn Sn O O Zn O O Zn Zn O O Zn O O Sn Sn O O Zn O O Zn Zn O O Zn O O Sn Sn O O Zn O O Zn Zn O O Zn O O Sn Sn O O Zn O O Zn Zn O O Zn O O Sn Sn O O Zn O O Zn Zn O O Zn O O Sn Sn O O Zn O O Zn Zn O O Zn O O Sn Sn O O Zn O O Zn Zn O O Zn Ga Ga Nb Ga Ga Ga Nb Ga Ga Ga Nb Ga Ga Ga Nb Ga Ga Ga Nb Ga Ga Ga Nb Ga Ga Ga Nb Ga Ga Ga Nb Ga Ga Ga Nb Ga Ga Ga Nb Ga Ga Ga Nb Ga Ga Ga Nb Ga Ga Ga Nb Ga Ga Ga Nb Ga Ga Ga Nb Ga", "substrate_atoms": 168, "positions_from_the_learned_potential_A": [[-1.34, 10.91, 6.88], [1.34, 4.68, 6.89], [-0.0, 12.47, 7.1], [-0.0, 3.12, 7.1], [1.32, 1.56, 6.95], [-1.32, 7.79, 6.95], [2.99, 4.67, 8.07], [-0.0, 0.1, 9.1], [-0.0, 3.01, 9.1], [-4.46, 7.79, 9.1], [-1.53, 7.79, 9.09], [-3.0, 9.27, 9.22], [-3.0, 6.32, 9.22], [-0.0, 4.68, 10.13], [-4.38, 7.79, 11.26], [-1.6, 7.79, 11.27], [-2.99, 9.35, 11.27], [-2.99, 6.24, 11.27], [4.38, 4.68, 11.31], [1.6, 4.68, 11.31], [0.0, 1.56, 12.49], [2.99, 3.22, 13.31], [2.99, 6.13, 13.31], [-1.5, 10.91, 13.44], [1.5, 4.68, 13.44], [0.0, 6.13, 13.56], [0.0, 3.22, 13.56], [-2.99, 7.79, 14.38], [-1.4, 10.91, 15.6], [1.4, 4.68, 15.6], [-5.98, 6.24, 15.6], [0.0, 3.12, 15.6], [1.4, 1.56, 15.61], [-1.4, 7.79, 15.61], [2.99, 4.68, 16.82], [0.0, 0.11, 17.64], [0.0, 3.01, 17.64], [-4.49, 7.79, 17.77], [-1.5, 7.79, 17.77], [-2.99, 9.25, 17.89], [-2.99, 6.34, 17.89], [0.0, 4.68, 18.71], [-4.39, 7.79, 19.92], [-1.59, 7.79, 19.92], [-2.99, 9.35, 19.93], [-2.99, 6.24, 19.93], [4.39, 4.68, 19.94], [1.59, 4.68, 19.94], [0.0, 1.56, 21.15], [2.99, 3.22, 21.97], [2.99, 6.13, 21.97], [-1.5, 10.91, 22.1], [1.5, 4.68, 22.1], [0.0, 6.13, 22.22], [0.0, 3.22, 22.22], [-2.99, 7.79, 23.04], [-1.4, 10.91, 24.25], [1.4, 4.68, 24.25], [-5.98, 6.24, 24.26], [0.0, 3.12, 24.26], [1.4, 1.56, 24.27], [-1.4, 7.79, 24.27], [2.99, 4.68, 25.48], [-0.01, 0.1, 26.31], [-0.01, 3.01, 26.31], [1.46, 1.57, 26.39], [-1.49, 7.79, 26.4], [-3.01, 9.24, 26.52], [-3.02, 6.36, 26.51], [0.0, 4.68, 27.36], [-4.45, 7.8, 28.61], [-1.64, 7.79, 28.59], [2.95, 3.13, 28.52], [-3.05, 6.24, 28.51], [4.41, 4.68, 28.62], [1.58, 4.69, 28.62], [-0.01, 1.25, 29.97], [3.03, 3.36, 30.54], [2.89, 6.24, 30.68], [-1.28, 10.6, 30.69], [1.53, 4.75, 30.9], [-0.01, 5.94, 30.83], [0.62, 2.46, 31.41], [-3.31, 7.93, 31.5], [-1.34, 4.68, 6.88], [1.34, 10.91, 6.89], [-0.0, 6.23, 7.1], [-0.0, 9.36, 7.1], [1.32, 7.79, 6.95], [-1.32, 1.56, 6.95], [-2.99, 4.67, 8.07], [-0.0, 6.34, 9.1], [-0.0, 9.25, 9.1], [1.52, 7.79, 9.1], [4.45, 7.79, 9.09], [2.99, 9.27, 9.22], [2.99, 6.32, 9.22], [-0.0, 10.91, 10.13], [1.6, 7.79, 11.26], [4.38, 7.79, 11.27], [2.99, 9.35, 11.27], [2.99, 6.24, 11.27], [-1.6, 4.68, 11.31], [-4.38, 4.68, 11.31], [0.0, 7.79, 12.49], [-2.99, 3.22, 13.31], [-2.99, 6.13, 13.31], [-1.5, 4.68, 13.44], [-4.49, 4.68, 13.44], [0.0, 12.37, 13.56], [0.0, 9.46, 13.56], [2.99, 7.79, 14.38], [-1.4, 4.68, 15.6], [1.4, 10.91, 15.6], [0.0, 6.24, 15.6], [0.0, 9.35, 15.6], [1.4, 7.79, 15.61], [-1.4, 1.56, 15.61], [-2.99, 4.68, 16.82], [0.0, 6.34, 17.64], [0.0, 9.25, 17.64], [1.5, 7.79, 17.77], [-1.5, 1.56, 17.77], [2.99, 9.25, 17.89], [2.99, 6.34, 17.89], [0.0, 10.91, 18.71], [1.59, 7.79, 19.92], [4.39, 7.79, 19.92], [-2.99, 3.12, 19.93], [2.99, 6.24, 19.93], [-1.59, 4.68, 19.94], [-4.39, 4.68, 19.94], [0.0, 7.79, 21.15], [-2.99, 3.22, 21.97], [-2.99, 6.13, 21.97], [-1.5, 4.68, 22.1], [-4.49, 4.68, 22.1], [0.0, 12.37, 22.22], [0.0, 9.46, 22.22], [2.99, 7.79, 23.04], [-1.4, 4.68, 24.25], [1.4, 10.91, 24.25], [0.0, 6.24, 24.26], [0.0, 9.35, 24.26], [1.4, 7.79, 24.27], [-1.4, 1.56, 24.27], [-2.99, 4.68, 25.48], [0.0, 6.35, 26.31], [0.01, 9.24, 26.31], [1.51, 7.79, 26.42], [4.49, 7.78, 26.41], [3.02, 9.24, 26.57], [3.01, 6.33, 26.6], [-0.0, 10.9, 27.34], [1.64, 7.82, 28.6], [4.42, 7.78, 28.73], [-2.95, 3.14, 28.58], [3.0, 6.23, 28.63], [-1.61, 4.72, 28.6], [-4.41, 4.65, 28.63], [0.0, 7.62, 29.78], [-2.81, 3.4, 30.67], [-3.16, 6.21, 30.55], [-1.6, 4.94, 30.78], [1.44, 10.88, 30.82], [-0.13, 12.06, 31.24], [0.2, 9.22, 30.89], [2.89, 7.95, 31.55], [0.28, 0.82, 44.32], [3.86, 5.81, 44.18], [-0.32, 11.42, 41.98], [4.47, 7.68, 42.1], [3.87, 5.81, 39.89], [0.28, 0.82, 39.9], [4.47, 7.68, 37.73], [-0.32, 11.41, 37.72], [0.32, 0.79, 35.58], [3.88, 5.74, 35.59], [-2.73, 3.87, 33.49], [4.47, 7.66, 33.59], [-2.12, 5.81, 44.32], [1.47, 10.8, 44.18], [-2.71, 3.94, 41.98], [-3.91, 6.43, 42.1], [1.48, 10.8, 39.89], [-2.12, 5.81, 39.9], [-3.91, 6.42, 37.75], [-2.72, 3.94, 37.72], [-2.11, 5.78, 35.57], [1.47, 10.75, 35.54], [0.84, 2.7, 33.33], [-3.84, 6.37, 33.44], [-0.92, 9.55, 44.32], [-3.32, 8.31, 44.18], [-1.52, 7.68, 41.98], [3.27, 3.94, 42.1], [-3.31, 8.31, 39.89], [-0.92, 9.55, 39.9], [3.27, 3.94, 37.76], [-1.51, 7.68, 37.72], [-0.87, 9.55, 35.54], [-3.3, 8.35, 35.61], [2.07, 6.37, 33.55], [3.33, 3.94, 33.22], [2.67, 8.31, 44.32], [0.27, 7.06, 44.18], [2.07, 6.43, 41.98], [0.88, 8.92, 42.1], [0.28, 7.06, 39.89], [2.67, 8.31, 39.9], [0.88, 8.93, 37.75], [2.07, 6.43, 37.71], [2.62, 8.31, 35.55], [0.29, 7.04, 35.58], [-0.28, 11.5, 33.41], [0.76, 8.91, 32.83], [1.48, 4.56, 44.32], [-0.92, 3.32, 44.18], [0.88, 2.69, 41.98], [-0.32, 5.18, 42.1], [-0.92, 3.32, 39.89], [1.48, 4.56, 39.9], [-0.33, 5.19, 37.76], [0.88, 2.69, 37.7], [1.46, 4.57, 35.58], [-0.92, 3.37, 35.57], [-1.52, 7.7, 33.61], [-0.36, 5.28, 33.05]], "relaxed_positions_A": [[-1.34, 10.91, 6.88], [1.34, 4.68, 6.89], [-0.0, 12.47, 7.1], [-0.0, 3.12, 7.1], [1.32, 1.56, 6.95], [-1.32, 7.79, 6.95], [2.99, 4.67, 8.07], [-0.0, 0.1, 9.1], [-0.0, 3.01, 9.1], [-4.46, 7.79, 9.1], [-1.53, 7.79, 9.09], [-3.0, 9.27, 9.22], [-3.0, 6.32, 9.22], [-0.0, 4.68, 10.13], [-4.38, 7.79, 11.26], [-1.6, 7.79, 11.27], [-2.99, 9.35, 11.27], [-2.99, 6.24, 11.27], [4.38, 4.68, 11.31], [1.6, 4.68, 11.31], [0.0, 1.56, 12.49], [2.99, 3.22, 13.31], [2.99, 6.13, 13.31], [-1.5, 10.91, 13.44], [1.5, 4.68, 13.44], [0.0, 6.13, 13.56], [0.0, 3.22, 13.56], [-2.99, 7.79, 14.38], [-1.4, 10.91, 15.6], [1.4, 4.68, 15.6], [-5.98, 6.24, 15.6], [0.0, 3.12, 15.6], [1.4, 1.56, 15.61], [-1.4, 7.79, 15.61], [2.99, 4.68, 16.82], [0.0, 0.11, 17.64], [0.0, 3.01, 17.64], [-4.49, 7.79, 17.77], [-1.5, 7.79, 17.77], [-2.99, 9.25, 17.89], [-2.99, 6.34, 17.89], [0.0, 4.68, 18.71], [-4.39, 7.79, 19.92], [-1.59, 7.79, 19.92], [-2.99, 9.35, 19.93], [-2.99, 6.24, 19.93], [4.39, 4.68, 19.94], [1.59, 4.68, 19.94], [0.0, 1.56, 21.15], [2.99, 3.22, 21.97], [2.99, 6.13, 21.97], [-1.5, 10.91, 22.1], [1.5, 4.68, 22.1], [0.0, 6.13, 22.22], [0.0, 3.22, 22.22], [-2.99, 7.79, 23.04], [-1.4, 10.91, 24.25], [1.4, 4.68, 24.25], [-5.98, 6.24, 24.26], [0.0, 3.12, 24.26], [1.4, 1.56, 24.27], [-1.4, 7.79, 24.27], [2.99, 4.68, 25.48], [0.01, 0.1, 26.3], [-0.0, 3.01, 26.3], [1.48, 1.56, 26.4], [-1.48, 7.79, 26.43], [-3.0, 9.23, 26.51], [-3.01, 6.35, 26.52], [-0.0, 4.69, 27.37], [-4.46, 7.78, 28.62], [-1.65, 7.8, 28.58], [2.92, 3.14, 28.53], [-3.05, 6.24, 28.54], [4.42, 4.65, 28.6], [1.61, 4.7, 28.5], [-0.04, 1.19, 29.98], [3.01, 3.37, 30.54], [3.0, 6.25, 30.61], [-1.25, 10.57, 30.65], [1.65, 4.89, 31.19], [0.05, 5.92, 30.72], [0.65, 2.29, 31.48], [-3.29, 7.94, 31.51], [-1.34, 4.68, 6.88], [1.34, 10.91, 6.89], [-0.0, 6.23, 7.1], [-0.0, 9.36, 7.1], [1.32, 7.79, 6.95], [-1.32, 1.56, 6.95], [-2.99, 4.67, 8.07], [-0.0, 6.34, 9.1], [-0.0, 9.25, 9.1], [1.52, 7.79, 9.1], [4.45, 7.79, 9.09], [2.99, 9.27, 9.22], [2.99, 6.32, 9.22], [-0.0, 10.91, 10.13], [1.6, 7.79, 11.26], [4.38, 7.79, 11.27], [2.99, 9.35, 11.27], [2.99, 6.24, 11.27], [-1.6, 4.68, 11.31], [-4.38, 4.68, 11.31], [0.0, 7.79, 12.49], [-2.99, 3.22, 13.31], [-2.99, 6.13, 13.31], [-1.5, 4.68, 13.44], [-4.49, 4.68, 13.44], [0.0, 12.37, 13.56], [0.0, 9.46, 13.56], [2.99, 7.79, 14.38], [-1.4, 4.68, 15.6], [1.4, 10.91, 15.6], [0.0, 6.24, 15.6], [0.0, 9.35, 15.6], [1.4, 7.79, 15.61], [-1.4, 1.56, 15.61], [-2.99, 4.68, 16.82], [0.0, 6.34, 17.64], [0.0, 9.25, 17.64], [1.5, 7.79, 17.77], [-1.5, 1.56, 17.77], [2.99, 9.25, 17.89], [2.99, 6.34, 17.89], [0.0, 10.91, 18.71], [1.59, 7.79, 19.92], [4.39, 7.79, 19.92], [-2.99, 3.12, 19.93], [2.99, 6.24, 19.93], [-1.59, 4.68, 19.94], [-4.39, 4.68, 19.94], [0.0, 7.79, 21.15], [-2.99, 3.22, 21.97], [-2.99, 6.13, 21.97], [-1.5, 4.68, 22.1], [-4.49, 4.68, 22.1], [0.0, 12.37, 22.22], [0.0, 9.46, 22.22], [2.99, 7.79, 23.04], [-1.4, 4.68, 24.25], [1.4, 10.91, 24.25], [0.0, 6.24, 24.26], [0.0, 9.35, 24.26], [1.4, 7.79, 24.27], [-1.4, 1.56, 24.27], [-2.99, 4.68, 25.48], [0.01, 6.36, 26.29], [0.01, 9.24, 26.29], [1.53, 7.79, 26.42], [4.51, 7.79, 26.44], [3.03, 9.25, 26.56], [3.04, 6.35, 26.55], [0.02, 10.89, 27.36], [1.66, 7.81, 28.56], [4.44, 7.78, 28.69], [-2.95, 3.14, 28.59], [3.01, 6.22, 28.59], [-1.61, 4.72, 28.58], [-4.4, 4.65, 28.63], [0.02, 7.61, 29.75], [-2.79, 3.38, 30.66], [-3.12, 6.2, 30.58], [-1.52, 4.91, 30.77], [1.5, 10.9, 30.96], [-0.13, 12.03, 31.27], [0.24, 9.21, 30.86], [2.89, 7.91, 31.56], [0.25, 0.83, 44.44], [3.83, 5.82, 44.3], [-0.35, 11.43, 42.11], [4.44, 7.69, 42.22], [3.84, 5.82, 40.01], [0.25, 0.83, 40.02], [4.44, 7.7, 37.86], [-0.36, 11.43, 37.81], [0.27, 0.81, 35.67], [3.85, 5.79, 35.67], [-2.75, 3.88, 33.56], [4.44, 7.67, 33.58], [-2.15, 5.82, 44.44], [1.44, 10.81, 44.3], [-2.74, 3.95, 42.11], [-3.94, 6.44, 42.22], [1.44, 10.81, 40.01], [-2.15, 5.82, 40.02], [-3.95, 6.43, 37.85], [-2.75, 3.95, 37.8], [-2.13, 5.8, 35.66], [1.44, 10.77, 35.61], [0.82, 2.77, 33.33], [-3.85, 6.36, 33.47], [-0.95, 9.56, 44.44], [-3.35, 8.32, 44.3], [-1.55, 7.69, 42.11], [3.24, 3.95, 42.22], [-3.34, 8.32, 40.01], [-0.95, 9.56, 40.02], [3.24, 3.95, 37.84], [-1.55, 7.69, 37.81], [-0.93, 9.56, 35.63], [-3.34, 8.34, 35.67], [2.0, 6.4, 33.67], [3.3, 3.98, 33.28], [2.64, 8.32, 44.44], [0.24, 7.07, 44.3], [2.04, 6.44, 42.11], [0.84, 8.93, 42.22], [0.25, 7.07, 40.01], [2.64, 8.32, 40.02], [0.84, 8.95, 37.85], [2.05, 6.46, 37.81], [2.62, 8.33, 35.64], [0.26, 7.07, 35.67], [-0.31, 11.47, 33.47], [0.72, 8.9, 32.79], [1.44, 4.57, 44.44], [-0.95, 3.33, 44.3], [0.85, 2.7, 42.11], [-0.35, 5.19, 42.22], [-0.95, 3.33, 40.01], [1.44, 4.57, 40.02], [-0.34, 5.19, 37.85], [0.85, 2.7, 37.8], [1.43, 4.6, 35.68], [-0.95, 3.35, 35.66], [-1.54, 7.7, 33.66], [-0.39, 5.26, 33.15]], "largest_force_eV_per_A": 0.061}, "notes_on_the_results": {"warnings": ["The Fermi level has reached r²SCAN's own conduction band, whose carriers hold it back, so the barriers are less sure. The edges are read just behind the relaxed atoms.", "The joined cell has rearranged, moving an atom of O in Zn₂SnO₄ by 1.3 Å, and another search could end elsewhere."]}, "run_times": ["structure search with the learned potential PET-MAD and D3 (228 atoms): 709 s on 16 vCPUs (AMD EPYC).", "r²SCAN+rVV10 potentials and edges of a bulk crystal in our DFT code (14 atoms): 10 s on 16 vCPUs (AMD EPYC).", "HSE06 band edges of a bulk crystal in our DFT code (14 atoms): 15 s on 16 vCPUs (AMD EPYC).", "r²SCAN+rVV10 relaxation of a slab in our DFT code, 7 runs (60 to 228 atoms): 97 to 1,540 s each on 16 vCPUs (Intel Xeon).", "r²SCAN+rVV10 single point of a slab in our DFT code, 3 runs (228 atoms): 317 to 454 s each on 60 vCPUs (AMD EPYC, Intel Xeon).", "r²SCAN+rVV10 single point of a slab in our DFT code, 4 runs (60 to 168 atoms): 83 to 844 s each on 16 vCPUs (Intel Xeon)."]}